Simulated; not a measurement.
{"series": "Wet etching by F⁻, with 1 further water molecule: M(OH)₃–OM(OH)₃", "what_changes": "the element M", "about": "These values are gathered from the members' own records, and the series may have further members that aren't given here. A pair of members is compared in the methods that have both. The methods disagree on it if two put it in opposite orders, each by more than any stated margin, and it's otherwise too close to tell if one is within that margin. Signs are counted likewise. A percentage is null where the mean size is within the margin. Agreement between methods doesn't show that they're right.", "quantities": [{"quantity": "the free-energy barrier at 25 °C, in kJ/mol, as the largest rise from the separate reactants, their complex or an intermediate", "methods_and_checks": ["Each cluster is a free molecule, whose name gives the bond that breaks after a dash, or as atoms 1 and 2 of its SMILES, and one step's rate isn't a film's etch rate. The functionals' values are def2-TZVPD single points by PySCF 2.15.1, in SMD water unless another continuum is named, on B3LYP-D4's structures, which a learned potential proposed, and with B3LYP-D4's vibrations. Any CCSD(T) is Psi4 1.11's DLPNO, with MP2's correction to the basis limit and ωB97M-V's solvation. The separate reactants are the cluster alone, and the etchant with its waters, each at 1 mol/L but for water, which is pure. Every method's barrier is along the path whose top is the lowest found by ωB97M-V, though it may start from a minimum beside that path, and every method's highest free energy is on that same path, which needn't be the lowest by the other methods. These calculations missed their check against measurements. ωB97M-V's barriers are 13 kJ/mol (17%) off on average for molecules in water, and order 49 of 53 clearly different pairs rightly, but its differences are about as far off as the measured ones are large. Against films' etch rates it's 27 kJ/mol (30%) off for Si, Ge and their compounds, and 44 (54%) too low for metals' oxides. It orders only 24 of 35 clear pairs of films rightly, and wrongly makes nitride faster than silica in dilute HF, and Ge slower than Si in H₂O₂.", "The continuum alone hydrates a small ion too weakly, so with few waters the separate reactants lie too high, by tens of kJ/mol where there are none, and the levels above them are too low. The barrier can still be much higher, with so little water to carry a proton or hydrate the group that leaves.", {"for": ["Sn(OH)₃–OSn(OH)₃", "Ti(OH)₃–OTi(OH)₃", "Zr(OH)₃–OZr(OH)₃", "Hf(OH)₃–OHf(OH)₃"], "about": "A metal starts with at most four neighbours here, fewer than it has in many solids, and so may react far more easily than its film. Its levels include its uptake of water, which is taken to be fast, so they aren't like for like with a nonmetal's. It can take up only the case's own few waters, which it shares with any second metal, so it may still have too few."}], "members": [{"member": "Si(OH)₃–OSi(OH)₃", "note": "Associative.", "ωB97M-V": 47.4, "PBE0-D3(BJ)": 52.8, "r²SCAN-D4": 50.6, "LC-ωPBE-D3(BJ)": 52.0, "CCSD(T)": 43.9, "ωB97M-V in C-PCM": 50.1}, {"member": "Ge(OH)₃–OGe(OH)₃", "note": "Associative.", "ωB97M-V": 61.1, "PBE0-D3(BJ)": 54.2, "r²SCAN-D4": 56.0, "LC-ωPBE-D3(BJ)": 60.5, "ωB97M-V in C-PCM": 62.6}, {"member": "Sn(OH)₃–OSn(OH)₃", "note": "Binding first.", "ωB97M-V": 70.7, "PBE0-D3(BJ)": 61.3, "r²SCAN-D4": 65.2, "LC-ωPBE-D3(BJ)": 70.0, "ωB97M-V in C-PCM": 75.5}, {"member": "Ti(OH)₃–OTi(OH)₃", "note": "Binding first.", "ωB97M-V": 41.8, "PBE0-D3(BJ)": 46.5, "r²SCAN-D4": 41.9, "LC-ωPBE-D3(BJ)": 43.4, "ωB97M-V in C-PCM": 38.9}, {"member": "Zr(OH)₃–OZr(OH)₃", "note": "Binding first.", "ωB97M-V": 61.3, "PBE0-D3(BJ)": 58.5, "r²SCAN-D4": 58.1, "LC-ωPBE-D3(BJ)": 61.6, "ωB97M-V in C-PCM": 74.8}, {"member": "Hf(OH)₃–OHf(OH)₃", "note": "Binding first.", "ωB97M-V": 64.2, "PBE0-D3(BJ)": 60.5, "r²SCAN-D4": 60.0, "LC-ωPBE-D3(BJ)": 64.5, "ωB97M-V in C-PCM": 78.5}], "agreement": {"margin": 4.0, "all methods": {"on_each_member's_sign": {"agree": 6, "disagree": 0}, "on_each_pair's_order": {"agree": 9, "disagree": 0, "too_close_to_tell": 6}}, "PBE0-D3(BJ) against ωB97M-V": {"on_each_member's_sign": {"agree": 6, "disagree": 0}, "on_each_pair's_order": {"agree": 9, "disagree": 0, "too_close_to_tell": 6}, "mean_difference": -2.12, "mean_absolute_difference_as_percent_of_the_mean_size": 9.5, "mean_absolute_difference_in_changes_between_members_as_percent_of_their_mean_size": 56.2}, "r²SCAN-D4 against ωB97M-V": {"on_each_member's_sign": {"agree": 6, "disagree": 0}, "on_each_pair's_order": {"agree": 12, "disagree": 0, "too_close_to_tell": 3}, "mean_difference": -2.45, "mean_absolute_difference_as_percent_of_the_mean_size": 6.1, "mean_absolute_difference_in_changes_between_members_as_percent_of_their_mean_size": 30.8}, "LC-ωPBE-D3(BJ) against ωB97M-V": {"on_each_member's_sign": {"agree": 6, "disagree": 0}, "on_each_pair's_order": {"agree": 12, "disagree": 0, "too_close_to_tell": 3}, "mean_difference": 0.917, "mean_absolute_difference_as_percent_of_the_mean_size": 2.3, "mean_absolute_difference_in_changes_between_members_as_percent_of_their_mean_size": 17.0}, "ωB97M-V in C-PCM against ωB97M-V": {"on_each_member's_sign": {"agree": 6, "disagree": 0}, "on_each_pair's_order": {"agree": 10, "disagree": 0, "too_close_to_tell": 5}, "mean_difference": 5.65, "mean_absolute_difference_as_percent_of_the_mean_size": 11.5, "mean_absolute_difference_in_changes_between_members_as_percent_of_their_mean_size": 63.6}}}, {"quantity": "the path's highest free energy above the separate reactants at 25 °C, in kJ/mol", "methods_and_checks": ["Each cluster is a free molecule, whose name gives the bond that breaks after a dash, or as atoms 1 and 2 of its SMILES, and one step's rate isn't a film's etch rate. The functionals' values are def2-TZVPD single points by PySCF 2.15.1, in SMD water unless another continuum is named, on B3LYP-D4's structures, which a learned potential proposed, and with B3LYP-D4's vibrations. Any CCSD(T) is Psi4 1.11's DLPNO, with MP2's correction to the basis limit and ωB97M-V's solvation. The separate reactants are the cluster alone, and the etchant with its waters, each at 1 mol/L but for water, which is pure. Every method's barrier is along the path whose top is the lowest found by ωB97M-V, though it may start from a minimum beside that path, and every method's highest free energy is on that same path, which needn't be the lowest by the other methods. These calculations missed their check against measurements. ωB97M-V's barriers are 13 kJ/mol (17%) off on average for molecules in water, and order 49 of 53 clearly different pairs rightly, but its differences are about as far off as the measured ones are large. Against films' etch rates it's 27 kJ/mol (30%) off for Si, Ge and their compounds, and 44 (54%) too low for metals' oxides. It orders only 24 of 35 clear pairs of films rightly, and wrongly makes nitride faster than silica in dilute HF, and Ge slower than Si in H₂O₂.", "The continuum alone hydrates a small ion too weakly, so with few waters the separate reactants lie too high, by tens of kJ/mol where there are none, and the levels above them are too low. The barrier can still be much higher, with so little water to carry a proton or hydrate the group that leaves.", {"for": ["Sn(OH)₃–OSn(OH)₃", "Ti(OH)₃–OTi(OH)₃", "Zr(OH)₃–OZr(OH)₃", "Hf(OH)₃–OHf(OH)₃"], "about": "A metal starts with at most four neighbours here, fewer than it has in many solids, and so may react far more easily than its film. Its levels include its uptake of water, which is taken to be fast, so they aren't like for like with a nonmetal's. It can take up only the case's own few waters, which it shares with any second metal, so it may still have too few."}], "members": [{"member": "Si(OH)₃–OSi(OH)₃", "ωB97M-V": 9.7, "PBE0-D3(BJ)": 12.0, "r²SCAN-D4": 2.2, "LC-ωPBE-D3(BJ)": 20.9, "CCSD(T)": 7.6, "ωB97M-V in C-PCM": 7.6}, {"member": "Ge(OH)₃–OGe(OH)₃", "ωB97M-V": 15.1, "PBE0-D3(BJ)": 13.1, "r²SCAN-D4": 1.3, "LC-ωPBE-D3(BJ)": 25.0, "ωB97M-V in C-PCM": 3.7}, {"member": "Sn(OH)₃–OSn(OH)₃", "ωB97M-V": -44.9, "PBE0-D3(BJ)": -39.5, "r²SCAN-D4": -57.1, "LC-ωPBE-D3(BJ)": -36.0, "ωB97M-V in C-PCM": -60.9}, {"member": "Ti(OH)₃–OTi(OH)₃", "ωB97M-V": -9.0, "PBE0-D3(BJ)": -8.8, "r²SCAN-D4": -17.4, "LC-ωPBE-D3(BJ)": -4.8, "ωB97M-V in C-PCM": -22.4}, {"member": "Zr(OH)₃–OZr(OH)₃", "ωB97M-V": -20.5, "PBE0-D3(BJ)": -13.7, "r²SCAN-D4": -27.2, "LC-ωPBE-D3(BJ)": -13.8, "ωB97M-V in C-PCM": -44.1}, {"member": "Hf(OH)₃–OHf(OH)₃", "ωB97M-V": -33.5, "PBE0-D3(BJ)": -26.9, "r²SCAN-D4": -39.0, "LC-ωPBE-D3(BJ)": -28.0, "ωB97M-V in C-PCM": -55.5}], "agreement": {"margin": 4.0, "all methods": {"on_each_member's_sign": {"agree": 4, "disagree": 0, "too_close_to_tell": 2}, "on_each_pair's_order": {"agree": 14, "disagree": 0, "too_close_to_tell": 1}}, "PBE0-D3(BJ) against ωB97M-V": {"on_each_member's_sign": {"agree": 6, "disagree": 0}, "on_each_pair's_order": {"agree": 14, "disagree": 0, "too_close_to_tell": 1}, "mean_difference": 3.22, "mean_absolute_difference_as_percent_of_the_mean_size": 17.6, "mean_absolute_difference_in_changes_between_members_as_percent_of_their_mean_size": 15.0}, "r²SCAN-D4 against ωB97M-V": {"on_each_member's_sign": {"agree": 4, "disagree": 0, "too_close_to_tell": 2}, "on_each_pair's_order": {"agree": 14, "disagree": 0, "too_close_to_tell": 1}, "mean_difference": -9.02, "mean_absolute_difference_as_percent_of_the_mean_size": 40.8, "mean_absolute_difference_in_changes_between_members_as_percent_of_their_mean_size": 13.4}, "LC-ωPBE-D3(BJ) against ωB97M-V": {"on_each_member's_sign": {"agree": 6, "disagree": 0}, "on_each_pair's_order": {"agree": 15, "disagree": 0}, "mean_difference": 7.73, "mean_absolute_difference_as_percent_of_the_mean_size": 35.0, "mean_absolute_difference_in_changes_between_members_as_percent_of_their_mean_size": 11.4}, "ωB97M-V in C-PCM against ωB97M-V": {"on_each_member's_sign": {"agree": 5, "disagree": 0, "too_close_to_tell": 1}, "on_each_pair's_order": {"agree": 14, "disagree": 0, "too_close_to_tell": 1}, "mean_difference": -14.8, "mean_absolute_difference_as_percent_of_the_mean_size": 66.7, "mean_absolute_difference_in_changes_between_members_as_percent_of_their_mean_size": 32.2}}}]}